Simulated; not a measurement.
{"formula": "Ba5Ga2N4", "space_group": "Cmce", "property": "Bader charges", "method": {"name": "r²SCAN+rVV10, with Bader's analysis of the density", "program": "our DFT code", "known_error": "In our tests on over 100 crystals, our DFT code's and VASP's mean charges of an element differed by 0.01 e in the median, and by about 0.3 e at most, in perchlorates, where our DFT code's match a calculation with all the electrons."}, "notes": ["Sites are numbered by element in the order of the structure's list, and are given only where an element's atoms differ by 0.05 e or more.", "A Bader charge is not an oxidation state: in a salt it's usually smaller, and in an alloy it also counts how the atoms share the space.", "Our own script averages the atoms' charges, and gives any maximum of the density on a bond between two like atoms of a non-metal or metalloid to those atoms.", "The remaining notes are on the crystal's structure and ground state.", "r²SCAN+rVV10 can give a metal moments that are too large, or that the real one lacks, and can choose the wrong order."], "caution": "Some of these results are doubtful; see the notes after them.", "values": {"mean_charges_e": null}, "structure": {"cell": {"a": 5.569, "b": 12.04, "c": 16.102}, "sites": [["Ba", "4a", 0, 0, 0], ["Ba", "8f", 0, 0.102, 0.3259], ["Ba", "8f", 0, 0.2299, 0.5895], ["Ga", "8f", 0, 0.0993, 0.8153], ["N", "8f", 0, 0.0609, 0.1618], ["N", "8f", 0, 0.1931, 0.9134]], "relaxed_in": "r²SCAN+rVV10", "starting_structure": "a guess, made by putting other elements into another crystal's structure, and relaxing or resizing it with learned potentials"}, "ground_state": {"method": "r²SCAN+rVV10", "program": "our DFT code", "energy_above_hull_meV_per_atom": 76, "magnetic_order": "ferromagnetic", "kind_of_order_is_decided_in_this_method": false}, "notes_on_the_results": {"notes": ["A run for this analysis departs from the ground state's: a moment differs by 0.68 μB. So one of the two isn't converged, or they are in different states. For that reason its figures, which follow, don't count as the crystal's values.", "Bader charges, in e, as each element's mean: Ba +1.22, Ga +0.40 and N −1.73.", "Where an element's atoms differ, their charges by site are: Ba1 +0.95, Ba2 +1.28 and Ba3 +1.30.", "The atoms' regions have mean volumes, in Å³, of: Ba 29.8, Ga 23.6 and N 18.4.", "The remaining notes are on the crystal's structure and ground state.", "The magnetic order is undecided, since a rougher run with opposed spins, which are slight within the atomic spheres, ended near or below parallel spins and wasn't followed up."]}, "run_times": {"this_property": ["Our DFT code, r²SCAN+rVV10 single point with Bader charges, 2 runs (22 atoms, 160 k-points, spin-polarised): 2.1 to 2.5 min each on 16 vCPUs (AMD EPYC)."]}}